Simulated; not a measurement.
{"property": "energy of a planar fault", "host": "InP", "host_structure": "zinc-blende", "fault": "antiphase boundary on (1 1 0)", "condition": "2×10²⁰ free holes per cm³", "series": ["The antiphase boundary on (1 1 0) in zinc-blende InP, by free carriers"], "definition": "The energy is the excess over the perfect crystal, for each unit of the fault's area. The two elements change places across the boundary, so that as built like atoms bond, as many of each. As it relaxed, its two sides moved 0.6 Å sideways from the ideal structure's. The carriers have a uniform background of opposite charge in place of dopants, in the neutral crystal's lattice. The smearing weakens their binding, and a deep level can draw only on the carriers of this short cell.", "method": "r²SCAN, with plane waves and PAW, in a periodic cell of 56 atoms with no vacuum, and two boundaries in its 58 Å. Its structure was searched for in the unstrained neutral crystal. The learned potential PET-MAD relaxed 4 shaken starts, and 4 in cells doubled in the plane. r²SCAN relaxed the ideal structure, the potential's lowest and a shake of the best, with the atoms and the cell's third vector free. No atom was added or removed. The best was then shaken and relaxed again with the free carriers, so a quite different form that this favours would be missed. The plane waves faded out smoothly about a cutoff of 360 eV, with Gaussian smearing of 0.1 eV, and energies are taken to zero width. It was relaxed on 12×9×1 k-points, and its energy is on 24×17×2. The DFT code's search for lower electronic states ran on each final structure, and included magnetic ones. HSE06, PBEsol and LDA repeated it as single points on r²SCAN's structures, at 300, 300 and 300 eV. The structures were scaled by 0.995 for PBEsol and 0.987 for LDA, which brings the pure host to that functional's own volume. HSE06 took the coarser mesh, and its energies add r²SCAN's change from that to the finer one. There is no spin–orbit coupling, and no vibration or temperature. Neighbours are listed out to 3.12 Å, or to 1.22 times the nearest one's distance if that is more.", "known_errors": "Boundaries of this sort haven't been checked against measurements. Cells half as long again moved 14 faults' energies by 1.2 mJ/m² (0.5%) on average, and at most by 9 (2.5%). A search with about three times the starts changed none of 19 boundaries drawn at random. The effect of strain or of carriers hasn't been checked against measurements.", "fault_energy_mJ_per_m2": {"r2SCAN": 439, "HSE06": 430, "PBEsol": 358, "LDA": 354}, "agreement": "The methods agree on the sign. They span 85, or 22% of their mean size.", "at_the_fault_r2SCAN": {"energy_for_each_cell_of_the_plane_meV": 676.1, "area_of_that_cell_ang2": 24.67, "on_the_coarser_mesh_mJ_per_m2": 439, "expansion_along_the_normal_ang": 0.0, "nearest_inequivalent_atoms": [{"element": "In", "height_ang": -5.27, "neighbours_ang": "1 P at 2.544, 1 P at 2.549, 2 P at 2.557", "bader_charge_e": 0.97}, {"element": "P", "height_ang": -5.18, "neighbours_ang": "2 In at 2.557, 2 In at 2.571", "bader_charge_e": -0.96}, {"element": "P", "height_ang": -3.18, "neighbours_ang": "2 In at 2.548, 2 In at 2.553", "bader_charge_e": -0.97}, {"element": "In", "height_ang": -3.1, "neighbours_ang": "2 P at 2.553, 1 P at 2.569, 1 P at 2.625", "bader_charge_e": 0.97}, {"element": "In", "height_ang": -1.02, "neighbours_ang": "1 P at 2.547, 2 P at 2.591, 1 In at 2.751", "bader_charge_e": 0.68}, {"element": "P", "height_ang": -0.99, "neighbours_ang": "1 P at 2.214, 2 In at 2.591, 1 In at 2.625", "bader_charge_e": -0.65}]}, "perfect_crystal_r2SCAN": {"space_group": "F-43m (216)", "unstrained_cell_to_which_the_indices_refer": {"a_ang": 5.907, "b_ang": 5.907, "c_ang": 5.907, "alpha": 90.0, "beta": 90.0, "gamma": 90.0}, "bulk_modulus_at_fixed_shape_and_sites_GPa": 68, "unstrained_gap_eV": 1.03, "atoms": [{"element": "In", "neighbours_ang": "4 P at 2.558", "bader_charge_e": 0.98}, {"element": "P", "neighbours_ang": "4 In at 2.558", "bader_charge_e": -0.97}]}, "structure_r2SCAN": {"space_group": "Pnnm (58)", "cell_ang": [[4.177, 0.0, 0.0], [0.0, 5.907, 0.0], [0.0, 0.0, 58.475]], "atoms_ang": ["In 2.088 3.256 1.041", "P -0.001 4.732 1.057", "In -0.001 0.303 3.145", "P 2.088 1.777 3.128", "In 2.088 3.259 5.206", "P -0.001 4.734 5.241", "In -0.001 0.304 7.332", "P 2.088 1.778 7.292", "In 2.088 3.266 9.355", "P -0.001 4.739 9.443", "In -0.001 0.333 11.528", "P 2.088 1.799 11.440", "In 2.088 3.141 13.605", "P -0.001 4.674 13.635", "P -0.001 -0.240 15.614", "In 2.088 1.294 15.644", "P 2.088 2.636 17.809", "In -0.001 4.102 17.721", "P -0.001 -0.305 19.806", "In 2.088 1.168 19.893", "P 2.088 2.656 21.957", "In -0.001 4.130 21.917", "P -0.001 -0.299 24.008", "In 2.088 1.176 24.043", "P 2.088 2.657 26.120", "In -0.001 4.132 26.103", "P -0.001 -0.297 28.191", "In 2.088 1.178 28.208", "P 2.088 2.657 30.295", "In -0.001 4.132 30.278", "P -0.001 -0.296 32.366", "In 2.088 1.179 32.383", "P 2.088 2.654 34.478", "In -0.001 4.129 34.443", "P -0.001 -0.297 36.529", "In 2.088 1.177 36.569", "P 2.088 2.649 38.680", "In -0.001 4.122 38.593", "P -0.001 -0.318 40.677", "In 2.088 1.149 40.765", "P 2.088 2.714 42.872", "In -0.001 4.247 42.842", "In -0.001 0.188 44.881", "P 2.088 1.721 44.851", "In 2.088 3.286 46.958", "P -0.001 4.752 47.046", "In -0.001 0.313 49.131", "P 2.088 1.786 49.043", "In 2.088 3.258 51.154", "P -0.001 4.732 51.194", "In -0.001 0.305 53.280", "P 2.088 1.781 53.245", "In 2.088 3.256 55.341", "P -0.001 4.731 55.358", "In -0.001 0.303 57.445", "P 2.088 1.778 57.429"]}, "notes_on_the_results": {"doubts": ["In HSE06 the DFT code warned of excitonic_instability. That is a numerical caution on a cell with little or no gap, and not a finding."]}, "run_times": ["r²SCAN relaxation of the perfect crystal, in the DFT code (2 atoms): 7 s on 8 vCPUs (AMD EPYC).", "a search of a boundary's structures on the learned potential PET-MAD (56 atoms): 46 s on 16 vCPUs (AMD EPYC).", "r²SCAN relaxation of a fault, with single points of it and of the perfect crystal, in the DFT code (56 atoms): 453 s on 16 vCPUs (AMD EPYC).", "r²SCAN relaxation of a fault under its strain or carriers, with single points of it and of the perfect crystal, in the DFT code, in which at least one calculation stopped for want of memory (56 atoms): 2,029 s on 16 vCPUs (AMD EPYC).", "HSE06 single points on r²SCAN's structures, in the DFT code (56 atoms): 889 s on 32 vCPUs (Intel Xeon).", "PBEsol search for the perfect crystal's volume, in the DFT code (2 atoms): 4 s on 8 vCPUs (AMD EPYC).", "PBEsol single points on r²SCAN's structures, in the DFT code (56 atoms): 298 s on 32 vCPUs (Intel Xeon).", "LDA search for the perfect crystal's volume, in the DFT code (2 atoms): 4 s on 8 vCPUs (AMD EPYC).", "LDA single points on r²SCAN's structures, in the DFT code (56 atoms): 344 s on 32 vCPUs (Intel Xeon)."]}